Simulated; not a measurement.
{"series": "Local modes of an interstitial H paired with another defect, in β-Ga₂O₃", "what_changes": "the partner, with the pair's charge", "about": "These values are gathered from the members' own records, and the series may have further members that aren't given here. A pair of members is compared in the methods that have both. The methods disagree on it if two put it in opposite orders, each by more than any stated margin, and it's otherwise too close to tell if one is within that margin. Signs are counted likewise. A percentage is null where the mean size is within the margin. Agreement between methods doesn't show that they're right.", "quantities": [{"quantity": "the harmonic wavenumber of the highest local vibrational mode of the defect's light atoms and their neighbours, in cm⁻¹", "methods_and_checks": ["Plane-wave PAW DFT in VASP, by finite displacements, in cells of 64 to 224 sites. Each method relaxes the defect itself, on one fixed lattice. A mode counts as local only outside the host's phonon bands, so a defect with none may still vibrate faster than one whose mode lies in a gap between them. Another method's value is for the mode that is highest in r²SCAN, though it may not be that method's own highest. It's r²SCAN's value times their ratio, which may be from a smaller cell or fewer k-points. A small v is a vacancy. For modes of H, r²SCAN passed a check against 43 measured lines, mostly stretches, in Si, Ge, III–V and II–VI compounds and oxides. Taking the anharmonic fundamental where one is given, it was 3.3% off on average and 12% at worst, and its changes between defects in one host were 15% off, with the right sign in all 61 that were over 3%. Ten of those stretches have only a harmonic value, which was 5% too high on average. With the same anharmonic shifts, HSE06 was about 4% off (mostly too high), PBEsol 6% (mostly too low) and RPBE 3%."], "members": [{"member": "v_Ga–H_i(-1)", "note": "In r²SCAN it lies 342% above the host's phonon bands. The light atom with the largest share is H (94%), which is nearest to O at 0.97 Å.", "r²SCAN": 3577.0, "HSE06": 3655.0, "PBEsol": 3390.0, "RPBE": 3488.0}, {"member": "v_Ga–H_i(-2)", "note": "In r²SCAN it lies 347% above the host's phonon bands. The light atom with the largest share is H (94%), which is nearest to O at 0.97 Å.", "r²SCAN": 3619.0, "HSE06": 3692.0, "PBEsol": 3410.0, "RPBE": 3522.0}, {"member": "v_O–H_i(+1)", "note": "In r²SCAN it lies 103% above the host's phonon bands. The light atom with the largest share is H (99%), which is nearest to Ga at 1.63 Å. The H is substitutional.", "r²SCAN": 1645.0, "HSE06": 1638.0, "PBEsol": 1581.0, "RPBE": 1622.0}, {"member": "H_i–H_i(0)", "note": "In r²SCAN it lies 443% above the host's phonon bands. The light atom with the largest share is H (50%), which is nearest to H at 0.74 Å. Its form may be metastable in r²SCAN.", "r²SCAN": 4392.0, "HSE06": 4401.0, "PBEsol": 4081.0, "RPBE": 4299.0}, {"member": "Li_Ga–H_i(+1)", "note": "In r²SCAN it lies 352% above the host's phonon bands. The light atom with the largest share is H (94%), which is nearest to O at 0.97 Å.", "r²SCAN": 3656.0, "HSE06": 3740.0, "PBEsol": 3490.0, "RPBE": 3583.0}, {"member": "Li_Ga–H_i(-1)", "note": "In r²SCAN it lies 353% above the host's phonon bands. The light atom with the largest share is H (94%), which is nearest to O at 0.97 Å.", "r²SCAN": 3666.0, "HSE06": 3745.0, "PBEsol": 3493.0, "RPBE": 3586.0}, {"member": "Li_Ga–H_i(0)", "note": "In r²SCAN it lies 353% above the host's phonon bands. The light atom with the largest share is H (94%), which is nearest to O at 0.97 Å. A small gap between its levels may soften it.", "r²SCAN": 3661.0, "HSE06": 3744.0}, {"member": "Be_Ga–H_i(+1)", "note": "In r²SCAN it lies 351% above the host's phonon bands. The light atom with the largest share is H (94%), which is nearest to O at 0.97 Å. A small gap between its levels may soften it.", "r²SCAN": 3649.0, "HSE06": 3720.0}, {"member": "Be_Ga–H_i(0)", "note": "In r²SCAN it lies 354% above the host's phonon bands. The light atom with the largest share is H (94%), which is nearest to O at 0.97 Å.", "r²SCAN": 3670.0, "HSE06": 3750.0, "PBEsol": 3494.0, "RPBE": 3587.0}, {"member": "C_O–H_i(+1)", "note": "In r²SCAN it lies 189% above the host's phonon bands. The light atom with the largest share is H (92%), which is nearest to O at 1.04 Å.", "r²SCAN": 2340.0, "HSE06": 2452.0, "PBEsol": 1921.0, "RPBE": 2280.0}, {"member": "C_O–H_i(+3)", "note": "In r²SCAN it lies 278% above the host's phonon bands. The light atom with the largest share is H (93%), which is nearest to C at 1.09 Å.", "r²SCAN": 3060.0, "HSE06": 3071.0, "PBEsol": 2922.0, "RPBE": 3016.0}, {"member": "C_O–H_i(-1)", "note": "In r²SCAN it lies 293% above the host's phonon bands. The light atom with the largest share is H (93%), which is nearest to C at 1.08 Å.", "r²SCAN": 3176.0, "HSE06": 3196.0, "PBEsol": 3069.0, "RPBE": 3158.0}, {"member": "N_O–H_i(0)", "note": "In r²SCAN it lies 296% above the host's phonon bands. The light atom with the largest share is H (94%), which is nearest to N at 1.03 Å.", "r²SCAN": 3205.0, "HSE06": 3257.0, "PBEsol": 3010.0, "RPBE": 3144.0}, {"member": "H_i–O_i(+1)", "note": "In r²SCAN it lies 252% above the host's phonon bands. The light atom with the largest share is H (94%), which is nearest to O at 1.01 Å.", "r²SCAN": 2848.0, "HSE06": 2960.0, "PBEsol": 2488.0, "RPBE": 2649.0}, {"member": "H_i–O_i(-1)", "note": "In r²SCAN it lies 262% above the host's phonon bands. The light atom with the largest share is H (94%), which is nearest to O at 0.99 Å.", "r²SCAN": 2929.0, "HSE06": 2990.0, "PBEsol": 2757.0, "RPBE": 2904.0}, {"member": "F_O–H_i(0)", "note": "In r²SCAN it lies 126% above the host's phonon bands. The light atom with the largest share is H (98%), which is nearest to Ga at 1.61 Å and Ga at 1.81 Å.", "r²SCAN": 1830.0, "HSE06": 1820.0, "PBEsol": 1727.0, "RPBE": 1779.0}, {"member": "Mg_Ga–H_i(0)", "note": "In r²SCAN it lies 328% above the host's phonon bands. The light atom with the largest share is H (94%), which is nearest to O at 0.98 Å.", "r²SCAN": 3460.0, "HSE06": 3561.0, "PBEsol": 3053.0, "RPBE": 3234.0}, {"member": "Al_Ga–H_i(+1)", "note": "In r²SCAN it lies 346% above the host's phonon bands. The light atom with the largest share is H (94%), which is nearest to O at 0.97 Å.", "r²SCAN": 3609.0, "HSE06": 3698.0, "PBEsol": 3421.0, "RPBE": 3508.0}, {"member": "Si_Ga–H_i(0)", "note": "In r²SCAN it lies 138% above the host's phonon bands. The light atom with the largest share is H (97%), which is nearest to Si at 1.55 Å and Ga at 1.73 Å.", "r²SCAN": 1924.0, "HSE06": 1917.0, "PBEsol": 1831.0, "RPBE": 1916.0}, {"member": "S_O–H_i(+1)", "note": "In r²SCAN it lies 327% above the host's phonon bands. The light atom with the largest share is H (94%), which is nearest to O at 0.98 Å. Its form may be metastable in r²SCAN.", "r²SCAN": 3451.0, "HSE06": 3570.0, "PBEsol": 3248.0, "RPBE": 3369.0}, {"member": "Ca_Ga–H_i(0)", "note": "In r²SCAN it lies 263% above the host's phonon bands. The light atom with the largest share is H (93%), which is nearest to O at 1.00 Å.", "r²SCAN": 2934.0, "HSE06": 3099.0, "PBEsol": 2594.0, "RPBE": 2730.0}, {"member": "Ti_Ga–H_i(+1)", "note": "In r²SCAN it lies 318% above the host's phonon bands. The light atom with the largest share is H (94%), which is nearest to O at 0.98 Å.", "r²SCAN": 3381.0, "HSE06": 3494.0, "PBEsol": 3035.0, "RPBE": 3141.0}, {"member": "Fe_Ga–H_i(+1)", "note": "In r²SCAN it lies 161% above the host's phonon bands. The light atom with the largest share is H (91%), which is nearest to O at 1.06 Å.", "r²SCAN": 2113.0, "HSE06": 2172.0, "PBEsol": 1580.0, "RPBE": 2080.0}, {"member": "Fe_Ga–H_i(0)", "note": "In r²SCAN it lies 298% above the host's phonon bands. The light atom with the largest share is H (94%), which is nearest to O at 0.99 Å. A small gap between its levels may soften it.", "r²SCAN": 3218.0, "HSE06": 3341.0, "PBEsol": 2859.0, "RPBE": 2996.0}, {"member": "Ge_Ga–H_i(0)", "note": "In r²SCAN it lies 148% above the host's phonon bands. The light atom with the largest share is H (98%), which is nearest to Ge at 1.57 Å and Ga at 1.82 Å.", "r²SCAN": 2003.0, "HSE06": 2000.0, "PBEsol": 1891.0, "RPBE": 1953.0}, {"member": "Zr_Ga–H_i(0)", "note": "In r²SCAN it lies 87% above the host's phonon bands. The light atom with the largest share is H (95%), which is nearest to Ga at 1.83 Å and Ga at 1.83 Å.", "r²SCAN": 1514.0, "HSE06": 1498.0, "PBEsol": 1431.0, "RPBE": 1499.0}, {"member": "In_Ga–H_i(+1)", "note": "In r²SCAN it lies 287% above the host's phonon bands. The light atom with the largest share is H (94%), which is nearest to O at 1.00 Å.", "r²SCAN": 3127.0, "HSE06": 3286.0, "PBEsol": 2687.0, "RPBE": 2863.0}, {"member": "Sn_Ga–H_i(0)", "note": "In r²SCAN it lies 108% above the host's phonon bands. The light atom with the largest share is H (97%), which is nearest to Ga at 1.69 Å and Ga at 1.69 Å.", "r²SCAN": 1680.0, "HSE06": 1645.0, "PBEsol": 1574.0, "RPBE": 1641.0}, {"member": "Hf_Ga–H_i(0)", "note": "In r²SCAN it lies 90% above the host's phonon bands. The light atom with the largest share is H (96%), which is nearest to Ga at 1.83 Å and Ga at 1.83 Å.", "r²SCAN": 1538.0, "HSE06": 1517.0, "PBEsol": 1457.0, "RPBE": 1524.0}], "agreement": {"margin": 10.0, "all methods": {"on_each_member's_sign": {"agree": 29, "disagree": 0}, "on_each_pair's_order": {"agree": 378, "disagree": 16, "too_close_to_tell": 12}}, "HSE06 against r²SCAN": {"on_each_member's_sign": {"agree": 29, "disagree": 0}, "on_each_pair's_order": {"agree": 392, "disagree": 3, "too_close_to_tell": 11}, "mean_difference": 60.5, "mean_absolute_difference_as_percent_of_the_mean_size": 2.3, "mean_absolute_difference_in_changes_between_members_as_percent_of_their_mean_size": 7.0}, "PBEsol against r²SCAN": {"on_each_member's_sign": {"agree": 27, "disagree": 0}, "on_each_pair's_order": {"agree": 331, "disagree": 11, "too_close_to_tell": 9}, "mean_difference": -225.0, "mean_absolute_difference_as_percent_of_the_mean_size": 7.8, "mean_absolute_difference_in_changes_between_members_as_percent_of_their_mean_size": 15.8}, "RPBE against r²SCAN": {"on_each_member's_sign": {"agree": 27, "disagree": 0}, "on_each_pair's_order": {"agree": 337, "disagree": 7, "too_close_to_tell": 7}, "mean_difference": -92.4, "mean_absolute_difference_as_percent_of_the_mean_size": 3.2, "mean_absolute_difference_in_changes_between_members_as_percent_of_their_mean_size": 9.1}}}]}